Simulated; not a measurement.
{"formula": "Ni5Al3Ge2", "space_group": "Cmcm", "property": "orbital make-up of the electronic states", "method": {"name": "r²SCAN, with Löwdin's projections of the states", "program": "our DFT code", "known_error": "In our tests on 61 crystals, our DFT code and VASP agreed within 0.05 eV on a centre and 1 point on a share nine times in ten, but another choice of orbitals often changes a share by 10 to 60% of itself, and typically moves a centre by 0.1 eV, or by 0.3 for an early metal's d and 0.7 for a metal's p."}, "notes": ["Our DFT code projects the states on free atoms' orbitals, made orthogonal by Löwdin's method, and our own script averages over energy, so counts and shares are approximate.", "A shell's centre is the mean energy of the middle 80% of its filled states, over all its element's atoms, and its marks are the means around their 10% and 90% points. Its count includes its share of the bonds, so a formally empty shell has one too.", "Energies are from the Fermi level, and states are counted down to −12 eV, or −17 for Al 3p, Ge 4s and Ge 4p. A shell may have gaps between its marks, so its centre is a mean and needn't be a level. Weight in a distant band can pull a mark far out, and the centre too.", "Densities of states are of both spins, and are converged to about 5%, except beside narrow peaks and in dips. Those at the Fermi level are averaged over about 0.1 eV, so beside a steep edge they take in its tail.", "The rest of the states lies in shells that aren't named, such as most elements' outer s, or in no orbital, as between the atoms. Most metals' empty p shells aren't projected on, so their neighbours' counts and shares take in part of that weight."], "structure": {"cell": {"a": 3.865, "b": 12.003, "c": 10.923}, "sites": [["Ni", "4c", 0, 0.3377, 0.25], ["Ni", "8f", 0, 0.1587, 0.1312], ["Ni", "8f", 0, 0.4826, 0.6311], ["Al", "4a", 0, 0, 0], ["Al", "8f", 0, 0.3315, 0.0191], ["Ge", "4c", 0, 0.7101, 0.25], ["Ge", "4c", 0, 0.9607, 0.25]], "relaxed_in": "r²SCAN", "starting_structure": "a guess, made by putting other elements into another crystal's structure, and relaxing or resizing it with learned potentials"}, "values": {"filled_shells": {"Ni 3d": {"electrons_per_atom": 8.9, "centre_eV": -2.37, "lower_mark_eV": -4.2, "upper_mark_eV": -1.1}, "Al 3p": {"electrons_per_atom": 2.3, "centre_eV": -4.31, "lower_mark_eV": -9.0, "upper_mark_eV": -1.2}, "Ge 4s": {"electrons_per_atom": 1.4, "centre_eV": -9.48, "lower_mark_eV": -11.7, "upper_mark_eV": -4.2}, "Ge 4p": {"electrons_per_atom": 3.0, "centre_eV": -4.36, "lower_mark_eV": -7.6, "upper_mark_eV": -1.2}}, "states_at_the_fermi_level_per_eV_per_atom": 0.34, "mean_states_per_eV_per_atom_in_ranges_from_the_fermi_level": {"−1.5 to 0 eV": 0.79, "−0.3 to 0 eV": 0.39, "0 to 0.3 eV": 0.3, "0 to 1.5 eV": 0.3}, "shares_at_the_fermi_level_percent": {"Ni 3d": 60, "Al 3p": 16, "Ge 4p": 13, "Ge 4s": 2, "the rest": 8}, "states_at_the_fermi_level_per_eV_per_atom_of_its_element": {"Ni 3d": 0.41, "Al 3p": 0.19, "Ge 4s": 0.029, "Ge 4p": 0.22}}, "ground_state": {"method": "r²SCAN", "program": "our DFT code", "energy_above_hull_meV_per_atom": 39, "magnetic_order": "none"}, "notes_on_the_results": {"notes": ["Within 1.5 eV of the Fermi level the density of states, per eV and atom and averaged over about 0.1 eV, is highest (1.95) at −1.45 eV. Within 1.5 eV of the Fermi level it is lowest (0.25) at +0.45 eV."]}, "run_times": {"this_property": ["Our DFT code, r²SCAN single point with density of states (20 atoms, 400 k-points, 1,944-point k-mesh for the density of states): 2.4 min on 16 vCPUs (Intel Xeon)."]}}